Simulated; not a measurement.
{"material": "P4₂/mnm MgF₂(110) on P6₃/mmc BN(0001)", "family": "junctions of semiconductors and insulators", "design": {"substrate": "BN", "film": "MgF2", "fit": 1}, "method": "One abrupt interface between two stoichiometric slabs in vacuum, at 0 K, with the film strained to the substrate. Indices are on the axes of each space group's standard setting. Each crystal was relaxed beforehand in r²SCAN+rVV10 in VASP. The learned potential PET-MAD ranked its faces and endings, and with D3 chose the arrangement, and but for magnetic metals and some other magnets set the film's thinning and inner displacements and each slab's far face, which DFT holds as they are. r²SCAN+rVV10 in our DFT code (PAW, 480 eV, dipole correction) relaxed up to 6 Å on each side of the interface, and the same atoms of each slab alone, for up to three pairs of endings. The values are those of the pair with the highest work of separation less the cost of its two cuts, which is the potential's less what the bare slabs gain in DFT. Band edges are those of the unstrained bulk crystals in HSE06, plus any spin–orbit shift from r²SCAN in VASP, lined up by the atoms' potentials in each slab's middle, and followed to the interface along any field there.", "check_against_measurements": {"summary": "The valence offsets were compared with published measurements on 103 pairs, whatever face was measured, and the conduction offsets on 40, many of them derived from measured gaps. They were 0.91 and 0.93 eV off (root mean square). Half of the valence offsets were within 0.38 eV, but 19 missed by over 1 eV, and the worst by 3.9 eV. Sorted afterwards, those with a face that is said to be made neutral by a partly filled plane, or with a warning of a field, did no better than predicting no change, and those with a gap of over 6 eV were about 1.2 eV off. The work and the dipole are unchecked. About a fifth of the library was added after this comparison: most of its magnets, ordered alloys and semimetals, every crystal of over 24 atoms, and those with Pr, Nd or a noble gas.", "properties": {"valence offset": {"bar": "missed, with a mean error in a change of 0.92 eV, against a bar of 0.35 and 1.76 for predicting no change", "least_change_taken_as_resolved": "0.95 eV"}, "conduction offset": {"bar": "missed, with a mean error in a change of 0.70 eV, against a bar of 0.35 and 1.42 for predicting no change", "least_change_taken_as_resolved": "0.95 eV"}}}, "warnings": ["Nothing tests how far the two crystals would react in time, or whether this interface could be grown. Other faces, endings or oxygen contents can give very different values."], "substrate": {"formula": "BN", "space_group": "P6_3/mmc", "lattice_lengths_A": [2.502, 2.502, 6.471], "face": "(0001)", "cells_in_the_ending": 1, "outer_planes_before_relaxing": "BN, BN at 3.2 Å", "on_the_relaxed_bare_face": "each element's outermost atom lies at a depth of 0.0 Å for B and 0.0 Å for N", "hse06_gap_eV": 5.52, "r2scan_rvv10_gap_without_spin_orbit_coupling_eV": 4.72, "spin_orbit_coupling_included": false, "bare_ionisation_energy_eV": 6.58, "bare_electron_affinity_eV": 1.07}, "film": {"formula": "MgF2", "space_group": "P4_2/mnm", "lattice_lengths_A": [4.586, 4.586, 3.027], "face": "(110)", "cells_in_the_ending": 1, "outer_planes_before_relaxing": "F, Mg₂F₂ at 1.3 Å, F at 2.6 Å", "on_the_relaxed_bare_face": "each element's outermost atom lies at a depth of 0.0 Å for F and 1.1 Å for Mg", "note": "The lattice lengths are the unstrained crystal's, and the bare levels the strained film's.", "hse06_gap_eV": 9.63, "r2scan_rvv10_gap_without_spin_orbit_coupling_eV": 8.14, "spin_orbit_coupling_included": false, "bare_ionisation_energy_eV": 11.39, "bare_electron_affinity_eV": 1.76}, "fit": "3 cells of MgF₂(110) on 11 of BN(0001), with [1-10] along [5-4-10], in 59.6 Å² and 240 atoms; the film is strained by +3.6% and −2.3% in the plane and +0.2% along its normal", "values": {"valence_offset_eV": -4.9, "conduction_offset_eV": -0.79, "work_of_separation_J_per_m2": 0.26, "shortest_distance_across_A": 2.69, "interface_dipole_eV": -0.09, "alignment": "staggered (type II), with the lower conduction edge in MgF₂ and the higher valence edge in BN"}, "standard_errors": {}, "definitions": {"valence_offset_eV": "The film's valence edge less the substrate's.", "conduction_offset_eV": "The film's conduction edge less the substrate's.", "work_of_separation_J_per_m2": "The energy to part the interface into two relaxed slabs, with the film still strained.", "shortest_distance_across_A": "The shortest distance between an atom of the substrate and one of the film.", "interface_dipole_eV": "How far joining raises the film's levels against the substrate's, from where a common vacuum level puts them."}, "search": ["the learned potential PET-MAD, with D3's dispersion, relaxed 32 placings, and has a work of separation of 0.34 J/m² for this one", "BN ends, before relaxing and in one cell of its face, in BN, BN at 3.2 Å", "MgF₂ ends, before relaxing and in one cell of its face, in F, Mg₂F₂ at 1.3 Å, F at 2.6 Å"], "other_endings": [], "bonding": "shortest distance across 2.69 Å (F–B, the film's atom first); contacts within 1.17 times their covalent radii and 0.7 Å of both atoms' shortest: none", "structure": {"cell_A": [[-1.251, 6.501, 0.0], [-8.758, -2.167, 0.0], [0.0, 0.0, 51.2]], "symbols": "B N B N B N B N B N B N B N B N B N B N B N B N B N B N B N B N B N B N B N B N B N B N B N B N B N B N B N B N B N B N B N B N B N B N B N B N B N B N B N B N B N B N B N B N B N B N B N B N B N B N B N B N B N B N B N B N B N B N B N B N B N B N B N B N B N B N F Mg Mg F F F F Mg Mg F F F F Mg Mg F F F F Mg Mg F F F F Mg Mg F F F F Mg Mg F F F F Mg Mg F F F F Mg Mg F F F F Mg Mg F F F F Mg Mg F F F F Mg Mg F F F F Mg Mg F F F F Mg Mg F F F F Mg Mg F F F F Mg Mg F F F F Mg Mg F F F F Mg Mg F F F F Mg Mg F F F", "substrate_atoms": 132, "positions_from_the_learned_potential_A": [[-7.49, 1.44, 6.56], [-6.24, 0.72, 6.56], [-6.27, 0.71, 9.88], [-7.52, 1.44, 9.88], [-7.51, 1.44, 13.25], [-6.26, 0.72, 13.25], [-6.26, 0.72, 16.48], [-7.51, 1.44, 16.48], [-7.51, 1.45, 19.85], [-6.26, 0.73, 19.84], [-6.28, 0.74, 23.17], [-7.54, 1.46, 23.11], [-8.74, 3.61, 6.56], [-7.49, 2.89, 6.56], [-7.52, 2.88, 9.88], [-8.77, 3.6, 9.88], [-8.76, 3.61, 13.25], [-7.51, 2.89, 13.25], [-7.51, 2.89, 16.48], [-8.76, 3.61, 16.48], [-8.76, 3.62, 19.84], [-7.51, 2.9, 19.84], [-7.53, 2.9, 23.18], [-8.78, 3.63, 23.21], [-4.99, 1.44, 6.56], [-3.74, 0.72, 6.56], [-3.76, 0.71, 9.88], [-5.01, 1.44, 9.88], [-5.0, 1.44, 13.25], [-3.75, 0.72, 13.25], [-3.75, 0.72, 16.48], [-5.0, 1.44, 16.48], [-5.01, 1.45, 19.85], [-3.75, 0.73, 19.84], [-3.78, 0.75, 23.21], [-5.03, 1.46, 23.17], [-6.24, 3.61, 6.56], [-4.99, 2.89, 6.56], [-5.01, 2.88, 9.88], [-6.27, 3.6, 9.88], [-6.26, 3.61, 13.25], [-5.0, 2.89, 13.25], [-5.0, 2.89, 16.48], [-6.26, 3.61, 16.48], [-6.26, 3.62, 19.85], [-5.01, 2.9, 19.85], [-5.03, 2.9, 23.22], [-6.28, 3.63, 23.25], [-6.24, -0.72, 6.56], [-6.24, 5.06, 6.56], [-6.27, 5.05, 9.88], [-6.27, -0.73, 9.88], [-6.26, -0.72, 13.25], [-6.26, 5.06, 13.25], [-6.26, 5.06, 16.48], [-6.26, -0.72, 16.48], [-6.26, -0.71, 19.85], [-6.26, 5.07, 19.85], [-6.28, 5.08, 23.23], [-6.28, -0.7, 23.17], [-2.49, 1.44, 6.56], [-1.23, 0.72, 6.56], [-1.26, 0.71, 9.88], [-2.51, 1.44, 9.88], [-2.5, 1.44, 13.25], [-1.25, 0.72, 13.25], [-1.25, 0.72, 16.48], [-2.5, 1.44, 16.48], [-2.5, 1.45, 19.85], [-1.25, 0.73, 19.84], [-1.27, 0.75, 23.17], [-2.53, 1.46, 23.15], [-3.74, 3.61, 6.56], [-2.49, 2.89, 6.56], [-2.51, 2.88, 9.88], [-3.76, 3.6, 9.88], [-3.75, 3.61, 13.25], [-2.5, 2.89, 13.25], [-2.5, 2.89, 16.48], [-3.75, 3.61, 16.48], [-3.75, 3.62, 19.85], [-2.5, 2.9, 19.84], [-2.53, 2.9, 23.17], [-3.78, 3.63, 23.24], [-3.74, -0.72, 6.56], [-3.74, 5.06, 6.56], [-3.76, 5.05, 9.88], [-3.76, -0.73, 9.88], [-3.75, -0.72, 13.25], [-3.75, 5.06, 13.25], [-3.75, 5.06, 16.48], [-3.75, -0.72, 16.48], [-3.75, -0.71, 19.85], [-3.75, 5.06, 19.85], [-3.78, 5.08, 23.23], [-3.78, -0.7, 23.25], [-8.74, -0.72, 6.56], [-7.49, -1.44, 6.56], [-7.52, -1.45, 9.88], [-8.77, -0.73, 9.88], [-8.76, -0.72, 13.25], [-7.51, -1.44, 13.25], [-7.51, -1.44, 16.48], [-8.76, -0.72, 16.48], [-8.76, -0.71, 19.84], [-7.51, -1.44, 19.84], [-7.53, -1.42, 23.17], [-8.78, -0.71, 23.11], [-1.23, 3.61, 6.56], [-8.74, 0.72, 6.56], [-8.77, 0.71, 9.88], [-1.26, 3.6, 9.88], [-1.25, 3.61, 13.25], [-8.76, 0.72, 13.25], [-8.76, 0.72, 16.48], [-1.25, 3.61, 16.48], [-1.25, 3.62, 19.85], [-8.76, 0.73, 19.84], [-8.78, 0.74, 23.12], [-1.28, 3.63, 23.13], [-2.49, 5.78, 6.56], [-1.23, 5.06, 6.56], [-1.26, 5.05, 9.88], [-2.51, 5.77, 9.88], [-2.5, 5.78, 13.25], [-1.25, 5.06, 13.25], [-1.25, 5.06, 16.48], [-2.5, 5.78, 16.48], [-2.5, 5.79, 19.84], [-1.25, 5.06, 19.84], [-1.27, 5.07, 23.17], [-2.53, 5.8, 23.22], [-1.52, 5.49, 44.64], [-0.9, 2.24, 43.24], [-2.98, 5.13, 43.49], [-2.09, 0.66, 43.44], [-2.62, 3.09, 43.45], [-1.52, 5.49, 42.08], [-0.9, 2.24, 41.33], [-1.52, 5.49, 40.11], [-2.35, 1.88, 40.03], [-2.7, 3.84, 40.07], [-2.01, -0.09, 40.07], [-0.89, 2.24, 38.77], [-1.52, 5.49, 38.09], [-0.89, 2.24, 36.8], [-2.98, 5.13, 36.8], [-2.08, 0.6, 36.81], [-2.63, 3.15, 36.81], [-1.52, 5.49, 35.52], [-0.89, 2.24, 34.84], [-1.52, 5.49, 33.55], [-2.35, 1.88, 33.55], [-2.7, 3.85, 33.55], [-2.01, -0.1, 33.55], [-0.89, 2.24, 32.27], [-1.52, 5.49, 31.59], [-0.89, 2.24, 30.28], [-2.98, 5.13, 30.34], [-2.07, 0.59, 30.28], [-2.63, 3.16, 30.28], [-1.52, 5.49, 29.02], [-0.89, 2.24, 28.29], [-1.52, 5.49, 27.11], [-2.35, 1.88, 26.93], [-2.71, 3.91, 26.88], [-2.0, -0.15, 26.9], [-0.9, 2.24, 25.75], [-4.44, 4.77, 44.64], [-3.82, 1.52, 43.24], [-5.9, 4.41, 43.49], [-5.01, -0.06, 43.44], [-5.54, 2.37, 43.45], [-4.44, 4.76, 42.08], [-3.82, 1.52, 41.33], [-4.44, 4.77, 40.11], [-5.27, 1.15, 40.03], [-5.62, 3.12, 40.07], [-4.93, -0.81, 40.07], [-3.81, 1.52, 38.77], [-4.44, 4.76, 38.09], [-3.81, 1.51, 36.8], [-5.9, 4.4, 36.8], [-5.0, -0.12, 36.81], [-5.55, 2.43, 36.81], [-4.44, 4.77, 35.52], [-3.81, 1.51, 34.84], [-4.44, 4.76, 33.55], [-5.27, 1.15, 33.55], [-5.62, 3.13, 33.55], [-4.92, -0.82, 33.55], [-3.81, 1.52, 32.27], [-4.44, 4.76, 31.59], [-3.81, 1.51, 30.28], [-5.9, 4.4, 30.34], [-4.99, -0.13, 30.28], [-5.55, 2.44, 30.28], [-4.44, 4.76, 29.02], [-3.81, 1.52, 28.3], [-4.44, 4.76, 27.11], [-5.27, 1.15, 26.93], [-5.64, 3.18, 26.9], [-4.92, -0.88, 26.9], [-3.81, 1.51, 25.77], [-7.36, 4.05, 44.64], [-6.73, 0.79, 43.24], [-8.82, 3.68, 43.49], [-7.93, -0.78, 43.44], [-8.46, 1.65, 43.45], [-7.36, 4.04, 42.08], [-6.73, 0.8, 41.33], [-7.36, 4.04, 40.11], [-8.19, 0.43, 40.03], [-8.54, 2.4, 40.07], [-7.85, -1.53, 40.07], [-6.73, 0.79, 38.77], [-7.36, 4.04, 38.09], [-6.73, 0.79, 36.8], [-8.82, 3.68, 36.8], [-7.91, -0.85, 36.81], [-8.47, 1.71, 36.81], [-7.36, 4.04, 35.52], [-6.73, 0.79, 34.84], [-7.36, 4.04, 33.55], [-8.19, 0.43, 33.55], [-8.54, 2.4, 33.55], [-7.84, -1.54, 33.55], [-6.73, 0.79, 32.27], [-7.36, 4.04, 31.59], [-6.73, 0.79, 30.28], [-8.82, 3.68, 30.34], [-7.91, -0.85, 30.28], [-8.47, 1.72, 30.28], [-7.36, 4.04, 29.03], [-6.74, 0.8, 28.29], [-7.36, 4.04, 27.12], [-8.19, 0.44, 26.91], [-8.55, 2.47, 26.87], [-7.84, -1.59, 26.9], [-6.72, 0.78, 25.75]], "relaxed_positions_A": [[-7.49, 1.44, 6.56], [-6.24, 0.72, 6.56], [-6.27, 0.71, 9.88], [-7.52, 1.44, 9.88], [-7.51, 1.44, 13.25], [-6.26, 0.72, 13.25], [-6.26, 0.72, 16.48], [-7.51, 1.44, 16.48], [-7.51, 1.45, 19.81], [-6.26, 0.73, 19.81], [-6.28, 0.74, 23.11], [-7.53, 1.46, 23.06], [-8.74, 3.61, 6.56], [-7.49, 2.89, 6.56], [-7.52, 2.88, 9.88], [-8.77, 3.6, 9.88], [-8.76, 3.61, 13.25], [-7.51, 2.89, 13.25], [-7.51, 2.89, 16.48], [-8.76, 3.61, 16.48], [-8.76, 3.62, 19.81], [-7.51, 2.9, 19.81], [-7.53, 2.9, 23.13], [-8.78, 3.63, 23.16], [-4.99, 1.44, 6.56], [-3.74, 0.72, 6.56], [-3.76, 0.71, 9.88], [-5.01, 1.44, 9.88], [-5.0, 1.44, 13.25], [-3.75, 0.72, 13.25], [-3.75, 0.72, 16.48], [-5.0, 1.44, 16.48], [-5.01, 1.45, 19.82], [-3.76, 0.73, 19.82], [-3.78, 0.75, 23.16], [-5.03, 1.46, 23.11], [-6.24, 3.61, 6.56], [-4.99, 2.89, 6.56], [-5.01, 2.88, 9.88], [-6.27, 3.6, 9.88], [-6.26, 3.61, 13.25], [-5.0, 2.89, 13.25], [-5.0, 2.89, 16.48], [-6.26, 3.61, 16.48], [-6.26, 3.62, 19.82], [-5.01, 2.9, 19.82], [-5.03, 2.9, 23.17], [-6.28, 3.63, 23.2], [-6.24, -0.72, 6.56], [-6.24, 5.06, 6.56], [-6.27, 5.05, 9.88], [-6.27, -0.73, 9.88], [-6.26, -0.72, 13.25], [-6.26, 5.06, 13.25], [-6.26, 5.06, 16.48], [-6.26, -0.72, 16.48], [-6.26, -0.71, 19.82], [-6.26, 5.07, 19.82], [-6.28, 5.08, 23.17], [-6.28, -0.71, 23.12], [-2.49, 1.44, 6.56], [-1.23, 0.72, 6.56], [-1.26, 0.71, 9.88], [-2.51, 1.44, 9.88], [-2.5, 1.44, 13.25], [-1.25, 0.72, 13.25], [-1.25, 0.72, 16.48], [-2.5, 1.44, 16.48], [-2.51, 1.45, 19.82], [-1.26, 0.73, 19.81], [-1.28, 0.75, 23.12], [-2.53, 1.46, 23.1], [-3.74, 3.61, 6.56], [-2.49, 2.89, 6.56], [-2.51, 2.88, 9.88], [-3.76, 3.6, 9.88], [-3.75, 3.61, 13.25], [-2.5, 2.89, 13.25], [-2.5, 2.89, 16.48], [-3.75, 3.61, 16.48], [-3.76, 3.62, 19.82], [-2.51, 2.9, 19.82], [-2.52, 2.9, 23.13], [-3.78, 3.63, 23.19], [-3.74, -0.72, 6.56], [-3.74, 5.06, 6.56], [-3.76, 5.05, 9.88], [-3.76, -0.73, 9.88], [-3.75, -0.72, 13.25], [-3.75, 5.06, 13.25], [-3.75, 5.06, 16.48], [-3.75, -0.72, 16.48], [-3.76, -0.71, 19.82], [-3.76, 5.07, 19.82], [-3.78, 5.08, 23.19], [-3.78, -0.7, 23.21], [-8.74, -0.72, 6.56], [-7.49, -1.44, 6.56], [-7.52, -1.45, 9.88], [-8.77, -0.73, 9.88], [-8.76, -0.72, 13.25], [-7.51, -1.44, 13.25], [-7.51, -1.44, 16.48], [-8.76, -0.72, 16.48], [-8.76, -0.71, 19.81], [-7.51, -1.44, 19.81], [-7.53, -1.42, 23.11], [-8.78, -0.71, 23.06], [-1.23, 3.61, 6.56], [-8.74, 0.72, 6.56], [-8.77, 0.71, 9.88], [-1.26, 3.6, 9.88], [-1.25, 3.61, 13.25], [-8.76, 0.72, 13.25], [-8.76, 0.72, 16.48], [-1.25, 3.61, 16.48], [-1.26, 3.62, 19.81], [-8.76, 0.73, 19.81], [-8.78, 0.74, 23.08], [-1.28, 3.63, 23.1], [-2.49, 5.78, 6.56], [-1.23, 5.06, 6.56], [-1.26, 5.05, 9.88], [-2.51, 5.77, 9.88], [-2.5, 5.78, 13.25], [-1.25, 5.06, 13.25], [-1.25, 5.06, 16.48], [-2.5, 5.78, 16.48], [-2.51, 5.79, 19.82], [-1.26, 5.07, 19.82], [-1.28, 5.07, 23.14], [-2.53, 5.8, 23.19], [-1.52, 5.49, 44.64], [-0.89, 2.24, 43.23], [-2.98, 5.13, 43.48], [-2.08, 0.66, 43.44], [-2.62, 3.09, 43.44], [-1.51, 5.48, 42.07], [-0.89, 2.24, 41.32], [-1.52, 5.49, 40.1], [-2.35, 1.88, 40.02], [-2.7, 3.84, 40.06], [-2.01, -0.09, 40.06], [-0.89, 2.24, 38.77], [-1.52, 5.49, 38.08], [-0.89, 2.24, 36.8], [-2.98, 5.13, 36.8], [-2.07, 0.6, 36.8], [-2.63, 3.15, 36.8], [-1.52, 5.49, 35.52], [-0.89, 2.24, 34.83], [-1.52, 5.49, 33.55], [-2.35, 1.87, 33.55], [-2.7, 3.85, 33.55], [-2.0, -0.1, 33.55], [-0.89, 2.24, 32.26], [-1.52, 5.49, 31.58], [-0.89, 2.24, 30.27], [-2.98, 5.13, 30.32], [-2.07, 0.59, 30.29], [-2.63, 3.16, 30.29], [-1.52, 5.49, 29.01], [-0.89, 2.24, 28.3], [-1.52, 5.49, 27.08], [-2.35, 1.88, 26.91], [-2.71, 3.91, 26.9], [-1.99, -0.16, 26.91], [-0.89, 2.24, 25.76], [-4.44, 4.77, 44.64], [-3.81, 1.52, 43.23], [-5.9, 4.41, 43.48], [-5.0, -0.06, 43.44], [-5.54, 2.37, 43.44], [-4.43, 4.76, 42.07], [-3.81, 1.52, 41.32], [-4.44, 4.76, 40.1], [-5.27, 1.15, 40.02], [-5.62, 3.12, 40.06], [-4.93, -0.81, 40.06], [-3.81, 1.51, 38.77], [-4.44, 4.76, 38.08], [-3.81, 1.51, 36.8], [-5.9, 4.4, 36.8], [-4.99, -0.12, 36.8], [-5.55, 2.43, 36.8], [-4.44, 4.77, 35.52], [-3.81, 1.51, 34.83], [-4.44, 4.76, 33.55], [-5.27, 1.15, 33.55], [-5.62, 3.13, 33.55], [-4.92, -0.82, 33.55], [-3.81, 1.51, 32.26], [-4.44, 4.76, 31.58], [-3.81, 1.51, 30.27], [-5.9, 4.4, 30.32], [-4.99, -0.13, 30.29], [-5.55, 2.44, 30.29], [-4.44, 4.76, 29.01], [-3.81, 1.52, 28.3], [-4.44, 4.76, 27.08], [-5.27, 1.15, 26.91], [-5.62, 3.18, 26.91], [-4.91, -0.88, 26.91], [-3.81, 1.51, 25.77], [-7.36, 4.05, 44.64], [-6.73, 0.79, 43.23], [-8.81, 3.68, 43.48], [-7.92, -0.79, 43.44], [-8.46, 1.65, 43.44], [-7.35, 4.04, 42.07], [-6.73, 0.8, 41.32], [-7.36, 4.04, 40.1], [-8.19, 0.43, 40.02], [-8.54, 2.4, 40.06], [-7.85, -1.54, 40.06], [-6.73, 0.79, 38.77], [-7.36, 4.04, 38.08], [-6.73, 0.79, 36.8], [-8.82, 3.68, 36.8], [-7.91, -0.85, 36.8], [-8.47, 1.71, 36.8], [-7.36, 4.04, 35.52], [-6.73, 0.79, 34.83], [-7.36, 4.04, 33.55], [-8.19, 0.43, 33.55], [-8.54, 2.4, 33.55], [-7.84, -1.54, 33.55], [-6.73, 0.79, 32.26], [-7.36, 4.04, 31.58], [-6.73, 0.79, 30.27], [-8.82, 3.68, 30.32], [-7.91, -0.85, 30.29], [-8.47, 1.71, 30.29], [-7.36, 4.04, 29.01], [-6.73, 0.79, 28.3], [-7.35, 4.04, 27.08], [-8.19, 0.43, 26.9], [-8.55, 2.46, 26.9], [-7.83, -1.6, 26.9], [-6.72, 0.79, 25.76]], "largest_force_eV_per_A": 0.073}, "run_times": ["structure search with the learned potential PET-MAD and D3 (240 atoms): 1,059 s on 16 vCPUs (AMD EPYC).", "r²SCAN+rVV10 potentials and edges of a bulk crystal in our DFT code, 2 runs (4 to 6 atoms): 3 s each on 16 vCPUs (AMD EPYC).", "HSE06 band edges of a bulk crystal in our DFT code, 2 runs (4 to 6 atoms): 4 to 5 s each on 16 vCPUs (AMD EPYC, Intel Xeon).", "r²SCAN+rVV10 relaxation of a slab in our DFT code, 3 runs (108 to 240 atoms): 41 to 351 s each on 16 vCPUs (AMD EPYC, Intel Xeon).", "r²SCAN+rVV10 single point of a slab in our DFT code, 3 runs (108 to 240 atoms): 49 to 443 s each on 16 vCPUs (AMD EPYC)."]}